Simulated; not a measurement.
{"series": "Slip in CoSn-type CoSn", "what_changes": "the fault or slip", "about": "These values are gathered from the members' own records, and the series may have further members that aren't given here. A pair of members is compared in the methods that have both. The methods disagree on it if two put it in opposite orders, each by more than any stated margin, and it's otherwise too close to tell if one is within that margin. Signs are counted likewise. A percentage is null where the mean size is within the margin. Agreement between methods doesn't show that they're right.", "quantities": [{"quantity": "the highest energy on the straight path, in mJ/m²", "methods_and_checks": ["r²SCAN relaxed a member in the DFT code, with plane waves and PAW, and any other functional is a single point on that structure, scaled to its own volume but for HSE06 and TASK. The energy of slip hasn't been checked against measurements."], "members": [{"member": "slip by 1/3[1 1 -2 0] on (0 0 0 1)", "note": "For 10 of the structures r²SCAN's search found a state with moments on most atoms of an element, of up to 1.6 μB, and up to 20.2 meV an atom lower. The host isn't a magnet, so that was taken as the functional's error, and the state without spin is given.", "r2SCAN": 1306.0, "PBEsol": 1274.0, "RPBE": 1062.0, "LDA": 1350.0}, {"member": "slip by 1/3[2 -1 -1 0] on (0 1 -1 0)", "note": "In r²SCAN the DFT code warned of unfinished_magnetic_search. For 9 of the structures r²SCAN's search found a state with moments on most atoms of an element, of up to 1.5 μB, and up to 13.5 meV an atom lower. The host isn't a magnet, so that was taken as the functional's error, and the state without spin is given.", "r2SCAN": 1418.0, "PBEsol": 1392.0, "RPBE": 1213.0, "LDA": 1454.0}, {"member": "slip by [0 0 0 1] on (0 1 -1 0)", "note": "In r²SCAN the DFT code warned of unfinished_magnetic_search. For 6 of the structures r²SCAN's search found a state with moments on most atoms of an element, of up to 1.5 μB, and up to 14.0 meV an atom lower. The host isn't a magnet, so that was taken as the functional's error, and the state without spin is given.", "r2SCAN": 1793.0, "PBEsol": 1897.0, "RPBE": 1499.0, "LDA": 1968.0}, {"member": "slip by [0 0 0 1] on (1 1 -2 0)", "note": "In r²SCAN the DFT code warned of unfinished_magnetic_search. For 6 of the structures r²SCAN's search found a state with moments on most atoms of an element, of up to 1.6 μB, and up to 23.1 meV an atom lower. The host isn't a magnet, so that was taken as the functional's error, and the state without spin is given. In RPBE a state with moments on most atoms of an element lay lower, and was set aside for the one without spin.", "r2SCAN": 2312.0, "PBEsol": 2350.0, "RPBE": 1839.0, "LDA": 2443.0}], "agreement": {"margin": 5.0, "all methods": {"on_each_member's_sign": {"agree": 4, "disagree": 0}, "on_each_pair's_order": {"agree": 6, "disagree": 0}}, "PBEsol against r2SCAN": {"on_each_member's_sign": {"agree": 4, "disagree": 0}, "on_each_pair's_order": {"agree": 6, "disagree": 0}, "mean_difference": 21.0, "mean_absolute_difference_as_percent_of_the_mean_size": 2.9, "mean_absolute_difference_in_changes_between_members_as_percent_of_their_mean_size": 13.9}, "RPBE against r2SCAN": {"on_each_member's_sign": {"agree": 4, "disagree": 0}, "on_each_pair's_order": {"agree": 6, "disagree": 0}, "mean_difference": -304.0, "mean_absolute_difference_as_percent_of_the_mean_size": 17.8, "mean_absolute_difference_in_changes_between_members_as_percent_of_their_mean_size": 25.2}, "LDA against r2SCAN": {"on_each_member's_sign": {"agree": 4, "disagree": 0}, "on_each_pair's_order": {"agree": 6, "disagree": 0}, "mean_difference": 96.5, "mean_absolute_difference_as_percent_of_the_mean_size": 5.7, "mean_absolute_difference_in_changes_between_members_as_percent_of_their_mean_size": 14.9}}}]}